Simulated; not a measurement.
{"material": "amorphous As₉Si₇Se₈₄", "family": "chalcogenide glasses", "design": {"Ge": 0, "As": 9, "Sb": 0, "Si": 7, "Ga": 0, "chalcogens": {"Se": 100}}, "nominal_atomic_percent": {"As": 9, "Si": 7, "Se": 84.0}, "method": "One small cell of this glass, which a learned potential quenched from the melt. r²SCAN-D3 in the DFT code relaxed the atoms without spin, in a cell whose volume the potential had set, and HSE06 was run on the result. A gap lies between a cell's highest filled and lowest empty levels at Γ. The gap without tail states leaves about four orbitals per hundred atoms out of each band. The formation energy is from the elements' crystals, with no correction. The quench is many orders of magnitude faster than any real melt's, and the glass has no hydrogen or pores, so a deposited film may be denser or lighter. This composition may crystallise or unmix when it is really melted. In tests r²SCAN-D3 lowered the potential's resting cells by 20 to 75 meV/atom, so the potential's structures are approximate.", "check_against_measurements": "None of these values has been checked against measurements.", "atoms_in_the_cell": {"As": 8, "Se": 69, "Si": 6}, "shows_crystalline_order": false, "formation_energy_ev_per_atom": -0.05, "r2scan_gap_ev": 1.361, "r2scan_gap_without_tail_states_ev": 1.705, "hse06_gap_ev": 1.947, "hse06_gap_without_tail_states_ev": 2.318, "relaxation": {"converged": true, "steps": 33, "energy_change_ev": -3.944, "largest_force_left_ev_per_angstrom": 0.054}, "structure_from_the_learned_potential": {"cubic_cell_side_angstrom": 13.81, "positions_angstrom": {"As": [[5.066, 12.876, 6.723], [1.344, 1.204, 11.917], [12.554, 9.73, 5.075], [13.363, 5.842, 8.12], [9.218, 10.909, 5.822], [1.54, 1.446, 1.864], [10.684, 5.578, 10.422], [3.116, 5.942, 9.109]], "Se": [[8.808, 5.243, 11.941], [12.927, 8.222, 8.439], [5.844, 10.965, 2.126], [3.144, 9.355, 0.368], [2.496, 13.108, 2.608], [12.482, 5.644, 13.567], [4.336, 7.827, 8.179], [10.335, 8.832, 5.355], [7.139, 7.793, 4.413], [12.956, 0.936, 10.959], [2.395, 3.125, 3.385], [8.795, 8.892, 1.262], [12.484, 9.294, 2.684], [8.304, 0.959, 11.477], [2.176, 7.771, 4.104], [12.145, 6.054, 6.022], [7.592, 1.378, 1.366], [6.282, 5.824, 5.359], [3.422, 12.23, 12.595], [5.691, 7.075, 11.564], [12.415, 3.915, 5.109], [10.236, 3.831, 8.786], [5.182, 8.854, 10.096], [8.907, 11.253, 12.488], [3.712, 9.425, 4.793], [0.13, 10.951, 1.892], [4.604, 2.78, 6.296], [0.978, 8.918, 9.691], [5.043, 1.144, 7.974], [6.487, 4.141, 9.152], [2.226, 3.063, 10.627], [2.199, 10.756, 5.981], [8.248, 4.557, 5.75], [7.809, 3.716, 1.71], [2.515, 13.292, 10.701], [6.241, 13.801, 10.906], [9.8, 0.616, 1.477], [12.33, 4.291, 11.663], [2.598, 7.065, 0.555], [8.28, 7.079, 8.655], [1.739, 5.92, 7.138], [4.447, 0.15, 3.627], [9.743, 9.421, 11.276], [12.189, 12.135, 4.934], [9.786, 12.986, 11.148], [11.655, 8.837, 12.52], [8.136, 10.706, 2.598], [8.21, 6.943, 2.459], [3.059, 4.262, 12.514], [13.769, 12.01, 8.436], [1.395, 1.72, 8.02], [10.971, 2.116, 0.066], [5.366, 13.463, 13.084], [1.679, 6.996, 10.811], [5.263, 3.475, 12.795], [13.043, 10.719, 12.184], [10.894, 4.006, 3.271], [3.354, 11.575, 7.856], [10.218, 11.179, 8.014], [1.444, 0.586, 5.912], [6.739, 11.864, 8.14], [7.101, 10.028, 6.69], [5.491, 9.277, 0.527], [3.513, 6.505, 2.655], [5.624, 4.402, 1.118], [13.193, 1.08, 2.873], [11.596, 0.848, 7.568], [12.591, 12.017, 0.254], [0.11, 4.284, 1.098]], "Si": [[8.349, 4.876, 8.012], [3.215, 1.626, 4.894], [13.463, 0.439, 8.808], [12.264, 2.867, 1.815], [7.279, 5.934, 10.37], [11.909, 12.43, 7.186]]}}, "structure_relaxed_by_dft": {"cubic_cell_side_angstrom": 13.81, "positions_angstrom": {"As": [[5.357, 12.576, 6.737], [1.527, 1.044, 11.941], [12.456, 9.743, 4.729], [0.053, 5.591, 7.666], [9.31, 10.715, 6.016], [1.693, 1.908, 1.887], [10.802, 5.933, 10.87], [3.425, 5.788, 9.136]], "Se": [[8.879, 5.431, 12.332], [13.096, 7.876, 7.836], [6.455, 11.436, 1.141], [3.172, 9.708, 0.176], [2.477, 13.446, 2.329], [12.383, 6.126, 0.288], [4.386, 7.674, 8.105], [10.297, 8.699, 5.195], [6.365, 7.152, 4.55], [13.123, 1.314, 10.951], [2.432, 3.222, 3.819], [8.454, 8.333, 1.77], [11.955, 9.632, 2.394], [8.557, 1.262, 11.66], [1.695, 7.894, 3.928], [12.977, 5.709, 5.447], [7.85, 0.779, 1.403], [6.653, 5.052, 5.471], [4.035, 12.261, 11.973], [5.591, 7.017, 11.516], [12.254, 3.425, 5.283], [10.761, 4.197, 9.15], [5.377, 8.791, 9.997], [8.456, 11.795, 12.181], [2.859, 10.014, 3.914], [0.079, 10.669, 1.457], [4.937, 2.317, 6.378], [1.051, 8.691, 9.252], [4.876, 0.699, 8.083], [6.934, 4.137, 9.33], [2.758, 2.893, 10.958], [2.069, 11.021, 5.831], [8.918, 4.711, 6.093], [7.338, 2.841, 2.554], [2.502, 13.248, 10.465], [6.229, 1.479, 11.365], [10.141, 0.538, 1.346], [12.493, 4.752, 12.146], [2.551, 7.483, 0.344], [8.531, 7.197, 9.047], [2.368, 5.533, 6.954], [4.345, 0.07, 3.668], [8.936, 9.649, 11.532], [12.084, 12.146, 5.05], [9.313, 13.262, 10.441], [10.947, 8.992, 12.682], [7.708, 10.247, 2.829], [6.605, 6.945, 2.212], [3.04, 4.34, 12.825], [13.799, 12.204, 8.588], [1.149, 1.997, 7.866], [10.956, 2.403, 0.023], [5.049, 0.297, 13.029], [1.614, 6.829, 10.481], [5.265, 4.494, 13.464], [12.7, 10.298, 11.873], [10.714, 3.581, 3.541], [3.732, 10.979, 7.51], [10.509, 10.782, 8.152], [1.625, 0.364, 6.177], [6.933, 11.569, 8.236], [7.272, 9.714, 6.828], [5.537, 9.83, 13.558], [3.106, 6.743, 2.513], [5.239, 3.173, 1.732], [13.342, 1.123, 2.565], [11.367, 0.736, 7.678], [12.906, 11.93, 13.575], [13.713, 4.661, 1.548]], "Si": [[8.787, 5.029, 8.33], [3.243, 1.517, 5.069], [13.367, 0.639, 8.794], [12.173, 2.968, 1.877], [7.446, 5.967, 10.647], [11.912, 12.336, 7.322]]}}, "run_times": ["a learned potential's quench at 0.5 K/ps in LAMMPS, 4 melts to a run, 4 runs (400 atoms): 3,691 to 4,980 s each on 4 vCPUs (AMD EPYC, Intel Xeon).", "a learned potential's quench of 6 small cells in LAMMPS (81 atoms): 242 s on 4 vCPUs (AMD EPYC).", "r²SCAN-D3 relaxation, 6 runs (78 to 83 atoms): 701 to 1,202 s each on 16 vCPUs (Intel Xeon).", "r²SCAN-D3 single point, 6 runs (78 to 83 atoms): 10 to 21 s each on 16 vCPUs (AMD EPYC, Intel Xeon).", "HSE06 single point, 6 runs (78 to 83 atoms): 28 to 62 s each on 16 vCPUs (AMD EPYC, Intel Xeon)."]}